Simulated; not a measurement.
{"formula": "SbOF3", "space_group": "P2_12_12_1", "property": "phonon spectrum", "method": {"name": "harmonic phonons by finite displacements in r²SCAN", "program": "The DFT code for the forces and phonopy 4.13 for the dynamical matrices, with our own scripts for the force constants, their interpolation and the sums", "known_error": "In our tests of r²SCAN on insulators without moments, the highest optical frequency at Γ, without any longitudinal shift, was typically 1.3% from the measured one (91 crystals) and the entropy at 298 K 1.2% (62), with nine in ten within about 6 and 4%, but one soft polar mode was 30% too low. Those tests had phonopy's usual interpolation, and not this one, which hasn't been tested against measurement. It's least sure for the softest sound waves, which it can make too stiff or too soft, and so for the displacements, above all in layers, chains or molecules."}, "notes": ["The force constants are from frozen waves at 8 distinct wavevectors, on a superlattice that is at least 10 Å across.", "The LO–TO splitting is from Born charges and ε∞ found by perturbation theory with r²SCAN.", "The optical frequencies at Γ are without the shift of the longitudinal modes.", "The sums over the modes are given whether or not the crystal survives to each temperature, and leave out anharmonicity and thermal expansion.", "An instability between the calculated wavevectors could be missed, as could a weak one to a uniform strain.", "The Debye temperature is that of a Debye spectrum with the same mean frequency, and can lie far from the usual one, which rests on the sound waves.", "Wavevectors q are in the reciprocal axes of the conventional cell.", "The values leave out spin–orbit coupling.", "The remaining notes are on the crystal's structure and ground state.", "The gap of a halide in r²SCAN is typically 25 to 35% too narrow, by our tests."], "caution": "The crystal's structure or ground state is in some doubt; see the notes after the results.", "structure": {"cell": {"a": 5.196, "b": 5.505, "c": 9.223}, "sites": [["Sb", "4a", 0.148, 0.1438, 0.1136], ["O", "4a", 0.1846, 0.658, 0.4714], ["F", "4a", 0.0412, 0.4528, 0.226], ["F", "4a", 0.0892, 0.8563, 0.7505], ["F", "4a", 0.2582, 0.1584, 0.5409]], "relaxed_in": "r²SCAN", "starting_structure": "a guess, made by putting other elements into another crystal's structure, and relaxing or resizing it with learned potentials"}, "values": {"has_imaginary_modes": false, "highest_frequency_cm-1": 899, "optical_frequencies_at_gamma_cm-1": [46, 67, 90, 91, 101, 101, 109, 118, 127, 144, 151, 154, 155, 166, 177, 184, 194, 204, 215, 216, 217, 225, 228, 231, 238, 259, 263, 266, 274, 281, 285, 287, 288, 294, 318, 321, 323, 402, 407, 408, 418, 441, 472, 479, 495, 664, 665, 672, 672, 676, 684, 688, 689, 789, 790, 867, 891], "highest_longitudinal_frequency_at_gamma_cm-1": 899, "frequencies_at_zone_boundary_cm-1": {"q = (0, 0, 1/2)": [41, 41, 49, 49, 82, 82, 85, 85, 95, 95, 123, 123, 141, 141, 162, 162, 180, 180, 189, 189, 209, 209, 217, 217, 229, 229, 241, 241, 270, 270, 279, 279, 284, 284, 290, 290, 315, 315, 323, 323, 402, 402, 413, 413, 476, 476, 497, 497, 669, 669, 673, 673, 685, 685, 689, 689, 790, 790, 893, 893], "q = (1/2, 0, 1/2)": [51, 51, 56, 56, 86, 86, 97, 97, 118, 118, 130, 130, 141, 141, 153, 153, 170, 170, 184, 184, 216, 216, 220, 220, 227, 227, 243, 243, 245, 245, 261, 261, 276, 276, 289, 289, 314, 314, 317, 317, 406, 406, 439, 439, 458, 458, 475, 475, 670, 670, 671, 671, 679, 679, 688, 688, 851, 851, 864, 864], "q = (0, 1/2, 1/2)": [59, 59, 60, 60, 96, 96, 105, 105, 113, 113, 114, 114, 141, 141, 158, 158, 172, 172, 177, 177, 210, 210, 225, 225, 234, 234, 236, 236, 257, 257, 267, 267, 286, 286, 295, 295, 307, 307, 326, 326, 408, 408, 426, 426, 472, 472, 483, 483, 665, 665, 668, 668, 690, 690, 697, 697, 789, 789, 880, 880], "q = (1/2, 0, 0)": [60, 60, 74, 74, 85, 85, 97, 97, 106, 106, 129, 129, 136, 136, 155, 155, 168, 168, 190, 190, 214, 214, 216, 216, 226, 226, 245, 245, 252, 252, 261, 261, 276, 276, 290, 290, 307, 307, 319, 319, 407, 407, 441, 441, 451, 451, 478, 478, 667, 667, 673, 673, 679, 679, 689, 689, 848, 848, 868, 868], "q = (0, 1/2, 0)": [61, 61, 75, 75, 96, 96, 101, 101, 107, 107, 122, 122, 136, 136, 153, 153, 163, 163, 185, 185, 209, 209, 224, 224, 231, 231, 245, 245, 255, 255, 267, 267, 285, 285, 296, 296, 311, 311, 323, 323, 408, 408, 429, 429, 467, 467, 485, 485, 663, 663, 671, 671, 689, 689, 700, 700, 790, 790, 880, 880], "q = (1/2, 1/2, 0)": [62, 62, 64, 64, 99, 99, 100, 100, 116, 116, 120, 120, 143, 143, 146, 146, 178, 178, 185, 185, 215, 215, 216, 216, 234, 234, 238, 238, 248, 248, 252, 252, 283, 283, 290, 290, 312, 312, 319, 319, 426, 426, 430, 430, 452, 452, 473, 473, 667, 667, 674, 674, 685, 685, 689, 689, 850, 850, 852, 852], "q = (1/2, 1/2, 1/2)": [75, 75, 75, 75, 100, 100, 100, 100, 111, 111, 111, 111, 145, 145, 145, 145, 177, 177, 177, 177, 220, 220, 220, 220, 237, 237, 237, 237, 250, 250, 250, 250, 286, 286, 286, 286, 315, 315, 315, 315, 428, 428, 428, 428, 463, 463, 463, 463, 669, 669, 669, 669, 688, 688, 688, 688, 851, 851, 851, 851]}, "dispersion_cm-1": {"(ζ, 0, 0)": {"ζ = 0": [0, 0, 0, 46, 67, 91, 91, 101, 101, 109, 118, 127, 147, 151, 154, 155, 166, 177, 186, 194, 215, 216, 217, 218, 225, 231, 238, 243, 259, 263, 266, 274, 282, 285, 287, 288, 314, 320, 321, 323, 402, 407, 418, 423, 441, 472, 479, 501, 664, 665, 672, 672, 676, 685, 688, 689, 789, 867, 868, 891], "ζ = 1/4*": [38, 49, 51, 56, 82, 90, 93, 101, 108, 109, 114, 125, 145, 146, 155, 157, 167, 174, 178, 195, 210, 210, 218, 224, 228, 231, 235, 247, 255, 261, 263, 264, 276, 283, 287, 291, 308, 316, 317, 323, 404, 408, 424, 434, 446, 466, 476, 492, 666, 666, 671, 675, 678, 683, 685, 690, 814, 865, 867, 879], "ζ = 1/2": [60, 60, 74, 74, 85, 85, 97, 97, 106, 106, 129, 129, 136, 136, 155, 155, 168, 168, 190, 190, 214, 214, 216, 216, 226, 226, 245, 245, 252, 252, 261, 261, 276, 276, 290, 290, 307, 307, 319, 319, 407, 407, 441, 441, 451, 451, 478, 478, 667, 667, 673, 673, 679, 679, 689, 689, 848, 848, 868, 868]}, "(0, ζ, 0)": {"ζ = 0": [0, 0, 0, 46, 67, 90, 96, 101, 101, 109, 118, 127, 144, 151, 154, 165, 166, 177, 184, 197, 204, 216, 217, 218, 225, 228, 238, 243, 263, 266, 274, 281, 285, 287, 287, 294, 299, 318, 323, 332, 402, 407, 418, 441, 451, 472, 485, 495, 664, 665, 672, 676, 684, 688, 689, 709, 789, 790, 867, 898], "ζ = 1/4*": [36, 41, 53, 70, 73, 98, 100, 105, 107, 110, 110, 126, 137, 144, 153, 162, 167, 175, 186, 189, 205, 206, 216, 222, 232, 235, 235, 253, 259, 262, 268, 271, 283, 287, 290, 298, 304, 316, 323, 328, 405, 407, 420, 438, 458, 470, 484, 492, 663, 664, 670, 674, 686, 688, 693, 706, 789, 790, 871, 892], "ζ = 1/2": [61, 61, 75, 75, 96, 96, 101, 101, 107, 107, 122, 122, 136, 136, 153, 153, 163, 163, 185, 185, 209, 209, 224, 224, 231, 231, 245, 245, 255, 255, 267, 267, 285, 285, 296, 296, 311, 311, 323, 323, 408, 408, 429, 429, 467, 467, 485, 485, 663, 663, 671, 671, 689, 689, 700, 700, 790, 790, 880, 880]}, "(0, 0, ζ)": {"ζ = 0": [0, 0, 0, 46, 67, 90, 91, 101, 104, 114, 118, 127, 144, 151, 155, 159, 166, 177, 184, 194, 204, 215, 217, 225, 228, 231, 238, 259, 263, 265, 266, 281, 284, 287, 288, 294, 311, 318, 321, 324, 402, 407, 407, 418, 471, 479, 495, 500, 664, 672, 672, 676, 684, 687, 688, 689, 789, 790, 891, 895], "ζ = 1/4*": [24, 28, 38, 48, 66, 87, 91, 92, 104, 108, 117, 127, 140, 147, 160, 160, 170, 182, 183, 196, 204, 213, 216, 225, 227, 233, 233, 252, 263, 270, 275, 281, 281, 288, 289, 293, 312, 317, 322, 324, 402, 404, 410, 416, 473, 479, 496, 499, 666, 672, 672, 674, 684, 686, 689, 689, 789, 790, 891, 894], "ζ = 1/2": [41, 41, 49, 49, 82, 82, 85, 85, 95, 95, 123, 123, 141, 141, 162, 162, 180, 180, 189, 189, 209, 209, 217, 217, 229, 229, 241, 241, 270, 270, 279, 279, 284, 284, 290, 290, 315, 315, 323, 323, 402, 402, 413, 413, 476, 476, 497, 497, 669, 669, 673, 673, 685, 685, 689, 689, 790, 790, 893, 893]}}, "density_of_states": {"bin_width_cm-1": 50, "percent_of_modes": [1, 10, 12, 10, 14, 12, 7, 0, 7, 7, 0, 0, 0, 13, 0, 1, 2, 4]}, "mean_frequency_cm-1": 334, "mean_frequency_by_element_cm-1": {"Sb": 239, "O": 476, "F": 318}, "debye_temperature_of_the_mean_frequency_K": 640, "widest_gap_cm-1": 162, "branch_groups": [{"branches": 40, "range_cm-1": [0, 332], "kinetic_energy_percent": {"F": 63, "Sb": 25, "O": 13}}, {"branches": 8, "range_cm-1": [402, 501], "kinetic_energy_percent": {"F": 51, "O": 40}}, {"branches": 8, "range_cm-1": [663, 709], "kinetic_energy_percent": {"F": 85, "Sb": 14}}, {"branches": 4, "range_cm-1": [789, 899], "kinetic_energy_percent": {"O": 90}}], "zero_point_energy_meV_per_atom": 62.0, "vibrational_free_energy_meV_per_atom": {"50 K": 62, "100 K": 60, "200 K": 48, "298 K": 28, "600 K": -69, "1000 K": -253}, "vibrational_entropy_J_per_K_mol_atoms": {"50 K": 2.0, "100 K": 6.6, "200 K": 15.6, "298 K": 22.7, "600 K": 37.9, "1000 K": 50.0}, "isochoric_heat_capacity_J_per_K_mol_atoms": {"50 K": 4.0, "100 K": 9.6, "200 K": 16.3, "298 K": 19.6, "600 K": 23.2, "1000 K": 24.3}, "isochoric_specific_heat_at_298_K_J_per_g_K": 0.502, "mean_on_site_force_constant_N_per_m": {"Sb": 689, "O": 282, "F": 160}, "rms_displacement_along_one_axis_at_298_K_Å": {"Sb": 0.078, "O": 0.104, "F": 0.124}, "rms_displacement_along_one_axis_at_0_K_Å": {"Sb": 0.033, "O": 0.06, "F": 0.066}, "rms_displacement_by_axis_at_298_K_Å": {"Sb": {"a": 0.077, "b": 0.082, "c": 0.076}, "O": {"a": 0.091, "b": 0.113, "c": 0.108}, "F": {"a": 0.128, "b": 0.124, "c": 0.122}}}, "ground_state": {"method": "r²SCAN", "program": "dft", "energy_above_hull_meV_per_atom": 4, "magnetic_order": "none"}, "notes_on_the_results": {"notes": ["For the interpolation, each force constant, apart from the dipoles' part, which is summed by Ewald's method, is shared among its pair's periodic images, with weights that fall as the seventh power of their distance, and the shares are then adjusted to meet Born and Huang's conditions of rotational invariance and zero stress. That leaves the modes at the superlattice's own wavevectors as they were calculated.", "The zone's boundary is listed only where a wave doubles the cell. The softest mode there has 53% of its kinetic energy on Sb and 43% on F, and moves the atoms mostly along b. F moves furthest.", "The dispersion's lines are in the reciprocal axes of the conventional cell, and run from Γ up to the wave that doubles the primitive cell. A point with * is interpolated, which is least sure for the lowest branches, and can make a real mode imaginary, or an imaginary one real. At ζ = 0 the longitudinal modes have their shift for that direction.", "The remaining notes are on the crystal's structure and ground state.", "Only estimates put some other structures of this formula higher, so one may still be lower. They rest on stored DFT results in the DFT code's r²SCAN+D4, shifted by a fit to the scale of the DFT code's r²SCAN. Only the shift depends on structures that a learned potential relaxed."]}, "run_times": {"this_property": ["r²SCAN single point (20 atoms, 64 k-points): 59 s on 4 vCPUs (Intel Xeon).", "r²SCAN single point, 135 runs: from 6 s (20 atoms, 64 k-points) to 67 s (40 atoms, 32 k-points) on 16 vCPUs, summing to 55 min.", "r²SCAN DFPT permittivity and Born charges with their ground state (20 atoms, 36 k-points, further k-points of its own for the field's response): 89 s on 16 vCPUs (Intel Xeon).", "phonopy, phonon spectrum and thermal properties from given force constants (20 atoms): 3 s on 4 vCPUs (AMD EPYC).", "phonopy, phonon spectrum and thermal properties from given force constants (20 atoms): 21 s on 1 vCPU (Intel Xeon).", "phonopy, phonon density of states from given force constants (20 atoms): 5 s on 1 vCPU (Intel Xeon).", "phonopy, phonon dispersion from given force constants (20 atoms): 1 s on 1 vCPU (Intel Xeon).", "Together these used 15 vCPU-hours."]}}